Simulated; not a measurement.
{"formula": "MgAu2F12", "space_group": "C2/c", "property": "Bader charges", "method": {"name": "r²SCAN, with Bader's analysis of the density", "program": "our DFT code", "known_error": "In our tests on over 100 crystals, our DFT code's and VASP's mean charges of an element differed by 0.01 e in the median, and by about 0.3 e at most, in perchlorates, where our DFT code's match a calculation with all the electrons."}, "notes": ["Sites are numbered by element in the order of the structure's list, and are given only where an element's atoms differ by 0.05 e or more.", "A Bader charge is not an oxidation state: in a salt it's usually smaller, and in an alloy it also counts how the atoms share the space.", "Our own script averages the atoms' charges, and gives any maximum of the density on a bond between two like atoms of a non-metal or metalloid to those atoms.", "The values leave out spin–orbit coupling.", "The remaining notes are on the crystal's structure and ground state.", "In our tests on compounds of Rh, Ir, Pd, Pt or Au with oxygen or a halogen, the gap in r²SCAN was typically 30 to 50% narrower than HSE06's, which may itself be too wide."], "structure": {"cell": {"a": 10.528, "b": 8.468, "c": 9.823, "beta": 117.09}, "sites": [["Mg", "4e", 0, 0.1655, 0.25], ["Au", "8f", 0.2486, 0.0011, 0.6231], ["F", "8f", 0.1252, 0.1582, 0.4771], ["F", "8f", 0.1258, -0.0019, 0.7238], ["F", "8f", 0.1327, 0.3501, 0.7369], ["F", "8f", 0.1314, 0.333, 0.2414], ["F", "8f", 0.1326, 0.158, 0.9922], ["F", "8f", 0.1339, 0.4956, 0.4745]], "relaxed_in": "r²SCAN", "starting_structure": "a guess, made by putting other elements into another crystal's structure, and relaxing or resizing it with learned potentials"}, "values": {"mean_charges_e": {"Mg": 1.81, "Au": 2.23, "F": -0.52}, "charges_of_unlike_sites_e": {"F1": -0.62, "F2": -0.61, "F3": -0.43, "F4": -0.61, "F5": -0.44, "F6": -0.43}, "mean_basin_volumes_Å3": {"Mg": 4.7, "Au": 11.3, "F": 13.9}}, "ground_state": {"method": "r²SCAN", "program": "our DFT code", "energy_above_hull_meV_per_atom": 0, "magnetic_order": "none"}, "run_times": {"this_property": ["Our DFT code, r²SCAN single point with Bader charges (30 atoms, 128 k-points): 19 s on 16 vCPUs (AMD EPYC)."]}}